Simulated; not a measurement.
{"property": "segregation of a dopant, solute or vacancy to a planar fault", "host": "InN", "host_structure": "wurtzite", "fault": "I1 stacking fault on (0 0 0 1)", "guest": "Ga on a site of In, neutral", "series": ["Guests on sites of In at the I1 stacking fault on (0 0 0 1) in wurtzite InN"], "definition": "A segregation energy is that of the cell with the guest at a site, less that with it at the reference, 12.5 Å from the fault's middle. A negative one means that the fault binds the guest. The record is for this charge alone, which needn't be the stable one.", "method": "r²SCAN, with plane waves and PAW, in a fixed periodic cell of 216 sites, in which the faults lie 26 Å apart and the guest 12.3 Å from its images. The learned potential PET-MAD, which knows no charge, relaxed 24 starts, with the guest or its neighbours pushed off each site. r²SCAN relaxed every atom, from each ideal site, shaken and without symmetry. The plane waves faded out smoothly about a cutoff of 510 eV, with Gaussian smearing of 0.01 eV, and energies are taken to zero width. The k-mesh was 2×2×1, shifted off Γ. The DFT code's search for lower electronic states ran on each final structure, and included magnetic ones. HSE06 and PBEsol repeated the main sites as single points on r²SCAN's structures, at 480 and 480 eV. The structures were scaled by 0.998 for PBEsol, which brings the pure host to that functional's own volume. There is no spin–orbit coupling, and no vibration or temperature. Neighbours are listed out to 2.64 Å, or to 1.22 times the nearest one's distance if that is more.", "known_errors": "No segregation energy has been checked against a measurement. Wider or longer cells moved ten guests' energies by 0.003 eV (3%) on average, and at most by 0.019. A search with about three times the starts, and harder shakes, changed one of 32 cases drawn at random by over 0.01 eV: an interstitial H, by 0.08. None of those guests had a lone pair.", "segregation_energy_on_the_site_nearest_the_fault's_middle_eV": {"r2SCAN": 0.017, "HSE06": 0.02, "PBEsol": 0.013}, "agreement": "The methods agree on the sign. They span 0.007, or 42% of their mean size.", "lowest_site_near_the_fault": {"height_ang": -3.95, "segregation_energy_eV": {"r2SCAN": 0.0, "HSE06": 0.0, "PBEsol": 0.0}}, "sites": [{"height_ang": -1.09, "segregation_energy_eV": {"r2SCAN": 0.017, "HSE06": 0.02, "PBEsol": 0.013}, "r2SCAN": {"without_the_guest": {"stacking": "cubic", "neighbours_ang": "3 N at 2.163, 1 N at 2.176", "bader_charge_e": 1.55}, "neighbours_ang": "4 N at 1.992", "move_off_the_site_ang": 0.01, "bader_charge_e": 1.64, "gap_on_a_mesh_that_misses_the_band_edges_eV": 1.11}}, {"height_ang": 1.78, "segregation_energy_eV": {"r2SCAN": 0.003, "HSE06": 0.005, "PBEsol": 0.003}, "r2SCAN": {"without_the_guest": {"stacking": "hexagonal", "neighbours_ang": "3 N at 2.164, 1 N at 2.170", "bader_charge_e": 1.54}, "neighbours_ang": "4 N at 1.992", "move_off_the_site_ang": 0.01, "bader_charge_e": 1.64, "gap_on_a_mesh_that_misses_the_band_edges_eV": 1.1}}, {"height_ang": -3.95, "segregation_energy_eV": {"r2SCAN": 0.0, "HSE06": 0.0, "PBEsol": 0.0}, "r2SCAN": {"without_the_guest": {"stacking": "hexagonal", "neighbours_ang": "3 N at 2.162, 1 N at 2.169", "bader_charge_e": 1.55}, "neighbours_ang": "4 N at 1.991", "move_off_the_site_ang": 0.01, "bader_charge_e": 1.64, "gap_on_a_mesh_that_misses_the_band_edges_eV": 1.11}}, {"height_ang": 4.65, "segregation_energy_eV": {"r2SCAN": 0.001}, "r2SCAN": {"without_the_guest": {"stacking": "hexagonal", "neighbours_ang": "3 N at 2.162, 1 N at 2.170", "bader_charge_e": 1.55}, "neighbours_ang": "4 N at 1.991", "move_off_the_site_ang": 0.01, "bader_charge_e": 1.64, "gap_on_a_mesh_that_misses_the_band_edges_eV": 1.1}}, {"height_ang": 10.37, "segregation_energy_eV": {"r2SCAN": 0.0}, "r2SCAN": {"without_the_guest": {"stacking": "hexagonal", "neighbours_ang": "3 N at 2.162, 1 N at 2.170", "bader_charge_e": 1.55}, "neighbours_ang": "4 N at 1.991", "move_off_the_site_ang": 0.01, "bader_charge_e": 1.64, "gap_on_a_mesh_that_misses_the_band_edges_eV": 1.09}}, {"height_ang": -12.54, "role": "the reference", "stands_at_eV": 0.0, "r2SCAN": {"without_the_guest": {"stacking": "hexagonal", "neighbours_ang": "3 N at 2.162, 1 N at 2.170", "bader_charge_e": 1.55}, "neighbours_ang": "4 N at 1.991", "move_off_the_site_ang": 0.01, "bader_charge_e": 1.64, "gap_on_a_mesh_that_misses_the_band_edges_eV": 1.09}}], "change_in_the_fault's_energy_for_each_percent_of_those_sites_mJ_per_m2": {"about": "It's an estimate for dilute guests spread at random, with no segregation. One part sums the energies on the 4 atomic planes of In nearest the fault, and is uncertain by about 0.3, from the reference alone. The other is from the clean fault's energies in the DFT code under biaxial strains of ±2%, as each per cent changes the lattice by −0.102%, taken as alike along all axes.", "r2SCAN": -0.3, "its_parts": {"from_the_sites": 0.3, "from_the_lattice": -0.6}}, "relaxation_volume_at_the_reference_from_the_cell's_pressure_r2SCAN_ang3": -9.5, "clean_fault_r2SCAN": {"energy_mJ_per_m2": 40.8, "expansion_along_the_normal_ang": 0.02, "volume_for_each_site_ang3": 15.6}, "perfect_crystal_r2SCAN": {"space_group": "P6_3mc (186)", "unstrained_cell_to_which_the_indices_refer": {"a_ang": 3.548, "b_ang": 3.548, "c_ang": 5.722, "alpha": 90.0, "beta": 90.0, "gamma": 120.0}, "bulk_modulus_at_fixed_shape_and_sites_GPa": 140, "unstrained_gap_eV": 0.08}, "structures_r2SCAN": {"about": "The atoms are those nearest the guest, in Å from it, with z along the fault's normal.", "cell_ang": [[10.643, -6.145, 0.0], [0.0, 12.289, 0.0], [-1.774, 1.024, 25.769]], "at_a_height_of_-1.09_ang": ["Ga 0.000 0.000 0.000", "N 1.631 -0.942 -0.646", "N -1.631 -0.942 -0.646", "N 0.000 1.884 -0.646", "N 0.000 0.000 1.995", "In 0.000 -2.020 2.822", "In 1.749 1.010 2.822", "In -1.749 1.010 2.823", "In 1.745 -1.007 -2.831", "In -1.744 -1.007 -2.831", "In 0.000 2.014 -2.831", "In 1.752 3.030 -0.008", "In 3.500 0.002 -0.008", "In -1.748 -3.032 -0.008", "In 1.749 -3.032 -0.008", "In -3.500 0.002 -0.008", "In -1.752 3.030 -0.007", "N 0.000 0.000 -3.588"], "at_the_reference": ["Ga 0.000 0.000 0.000", "N 0.000 0.000 1.989", "N -1.632 -0.942 -0.645", "N 1.632 -0.942 -0.645", "N 0.000 1.884 -0.645", "In -1.749 -1.010 2.806", "In 1.750 -1.010 2.806", "In 0.000 2.020 2.806", "In -1.745 -1.007 -2.831", "In 1.745 -1.007 -2.831", "In 0.000 2.015 -2.831", "In 1.756 3.029 -0.012", "In 3.501 0.006 -0.012", "In -1.745 -3.035 -0.012", "In 1.745 -3.035 -0.012", "In -3.501 0.006 -0.012", "In -1.756 3.029 -0.012", "N 0.000 0.000 -3.586"]}, "run_times": ["r²SCAN relaxation of the perfect crystal, in the DFT code (4 atoms): 14 s on 8 vCPUs (AMD EPYC).", "r²SCAN relaxation of a fault, with single points of it and of the perfect crystal, in the DFT code (18 atoms): 140 s on 16 vCPUs (Intel Xeon).", "a search of a guest's sites and forms on the learned potential PET-MAD (216 atoms): 130 s on 16 vCPUs (AMD EPYC).", "r²SCAN runs of the wide cell without a guest, in the DFT code, 2 runs (216 atoms): 29 to 761 s each on 16 vCPUs (AMD EPYC, Intel Xeon).", "r²SCAN relaxation and single point of a guest at one site, in the DFT code, 6 runs (216 atoms): 540 to 1,186 s each on 16 vCPUs (AMD EPYC, Intel Xeon).", "HSE06 single points on r²SCAN's structures, in the DFT code (216 atoms): 115 s on one H100.", "PBEsol search for the perfect crystal's volume, in the DFT code (4 atoms): 5 s on 8 vCPUs (AMD EPYC).", "PBEsol single points on r²SCAN's structures, in the DFT code, 4 runs (216 atoms): 394 to 495 s each on 16 vCPUs (Intel Xeon 6975P-C)."]}